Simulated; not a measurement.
{"formula": "Cm3NbO7", "space_group": "Cmcm", "property": "effective masses", "method": {"name": "r²SCAN without spin–orbit coupling or phonons, as the bare bands' conductivity masses, averaged over each edge's carriers at 300 K", "program": "The DFT code and BoltzTraP2 26.3.1"}, "notes": ["A carrier's mass is the harmonic mean over directions.", "The distance to the next band is the least at one k-point, among the states within 0.1 eV of the edge.", "The moments are held in their order, which a real crystal may have lost at 300 K. Another order, even of nearly the same energy, can halve or double a heavy mass.", "In reality an actinide's 5f bands are much changed by spin–orbit coupling and by correlation, which are left out, so the figures for any edge that is made of them are only a rough guide.", "Coordinates of k are in the reciprocal axes of the conventional cell.", "The remaining notes are on the crystal's structure and ground state.", "Nearly all the compounds of Cm from which the hull is built are copies of like elements' compounds, so a missing competing phase is likelier than usual.", "The gap in r²SCAN is typically 20 to 30% too narrow, by our tests.", "With spin–orbit coupling a gap in r²SCAN is usually too narrow, so it needn't be nearer the real one than the gap without.", "r²SCAN can choose the wrong magnetic order, or give one to a crystal that really has none."], "caution": "Some of these results are doubtful; see the notes after them.", "values": {"electron_mass_mₑ": 1.8, "electron_masses_by_direction_mₑ": {"along c": 0.94, "along b": 2.6, "along a": 4.8}, "electron_density_of_states_mass_mₑ": 5.5, "effective_density_of_conduction_states_at_300_K_per_cm3": 3.2e+20, "conduction_bottom_at": "zone-boundary point k = (0.5, 0.5, 0)", "distance_to_the_next_conduction_band_of_its_spin_eV": 0.0, "hole_mass_mₑ": 23, "hole_masses_by_direction_mₑ": {"along a": 18, "along b": 20, "along c": 41}, "hole_density_of_states_mass_mₑ": 25, "effective_density_of_valence_states_at_300_K_per_cm3": 3.1e+21, "valence_top_at": "zone-boundary point k = (0.5, 0.5, 0.5)", "distance_to_the_next_valence_band_of_its_spin_eV": 0.0}, "structure": {"cell": {"a": 7.587, "b": 10.784, "c": 7.67}, "sites": [["Cm", "4a", 0, 0, 0], ["Cm", "8g", 0.2324, 0.2682, 0.25], ["Nb", "4b", 0, 0.5, 0], ["O", "4c", 0, 0.1345, 0.25], ["O", "4c", 0, 0.44, 0.25], ["O", "4c", 0, 0.8701, 0.25], ["O", "16h", 0.1924, 0.3776, 0.5313]], "relaxed_in": "r²SCAN", "starting_structure": "a guess, made by putting other elements into another crystal's structure, with its cell estimated from like compounds, by learned potentials and a fit to DFT's volumes"}, "ground_state": {"method": "r²SCAN", "program": "dft", "energy_above_hull_meV_per_atom": 8, "magnetic_order": "antiferromagnetic"}, "notes_on_the_results": {"notes": ["The conduction band comes within 0.02 eV of its bottom at Γ too.", "The valence band comes within 0.02 eV of its top at Γ too.", "The remaining notes are on the crystal's structure and ground state.", "The crystal lies 8 meV per atom above another structure of this formula, one built by analogy with a form of Sm₃NbO₇, in space group Pnma."], "on_the_method": {"known_error": "We have no test on magnets or on bands as narrow as its holes', whose masses depend strongly on the functional, and whose real carriers often hop as small polarons."}}, "run_times": {"this_property": ["r²SCAN single point with band energies, 6 runs (22 atoms, 128 k-points, spin-polarised): from 1.9 min (bands at 1 k-point) to 9.2 min (bands at 258 k-points) on 16 vCPUs (Intel Xeon), summing to 31 min.", "BoltzTraP2, band interpolation and Boltzmann transport (22 atoms, 18 bands, 565 irreducible k-points): 8 s on 4 vCPUs (Intel Xeon).", "Together these used 8.3 vCPU-hours."]}}